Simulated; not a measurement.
{"formula": "RaAuO2", "space_group": "C2/m", "property": "effective masses", "method": {"name": "r²SCAN without spin–orbit coupling or phonons, as the bare bands' conductivity masses, averaged over each edge's carriers at 300 K", "program": "The DFT code and BoltzTraP2 26.3.1", "known_error": "We have no test on the edges of a gap that may lie between d levels, whose masses depend strongly on the functional."}, "notes": ["A carrier's mass is the harmonic mean over directions.", "The distance to the next band is the least at one k-point, among the states within 0.1 eV of the edge.", "Coordinates of k are in the reciprocal axes of the conventional cell.", "The remaining notes are on the crystal's structure and ground state.", "Nearly all the compounds of Ra from which the hull is built are copies of like elements' compounds, so a missing competing phase is likelier than usual.", "In our tests on compounds of Rh, Ir, Pd, Pt or Au with oxygen or a halogen, the gap in r²SCAN was typically 30 to 50% narrower than HSE06's, which may itself be too wide."], "caution": "Some of these results are doubtful; see the notes after them.", "values": {"electron_mass_mₑ": 1.3, "electron_masses_by_direction_mₑ": {"at 7° from the normal to the bc plane": 0.56, "at 7° from c": 2.8, "along b": 4.5}, "electron_density_of_states_mass_mₑ": 1.7, "effective_density_of_conduction_states_at_300_K_per_cm3": 5.6e+19, "conduction_bottom_at": "Γ", "distance_to_the_next_conduction_band_eV": 1.37, "hole_mass_mₑ": 1.1, "hole_masses_by_direction_mₑ": {"at 18° from [101]": 0.78, "along b": 1.2, "at 15° from [10−1]": 1.9}, "hole_density_of_states_mass_mₑ": 1.2, "effective_density_of_valence_states_at_300_K_per_cm3": 3.2e+19, "valence_top_at": "zone-boundary point k = (0, 0, 0.5)", "distance_to_the_next_valence_band_eV": 0.22}, "structure": {"cell": {"a": 7.457, "b": 10.336, "c": 3.995, "beta": 90.29}, "sites": [["Ra", "4e", 0.25, 0.25, 0], ["Au", "2c", 0, 0, 0.5], ["Au", "2d", 0, 0.5, 0.5], ["O", "4h", 0, 0.195, 0.5], ["O", "4i", 0.2523, 0, 0.706]], "relaxed_in": "r²SCAN", "starting_structure": "a guess, made by putting other elements into another crystal's structure, with its cell estimated from like compounds, by learned potentials and a fit to DFT's volumes"}, "ground_state": {"method": "r²SCAN", "program": "dft", "energy_above_hull_meV_per_atom": 35, "magnetic_order": "none"}, "notes_on_the_results": {"notes": ["The gap of these bands, 1.26 eV, is well under HSE06's with spin–orbit coupling, 2.44, so their edges may be other states than the real ones, or have other shapes."]}, "run_times": {"this_property": ["r²SCAN single point with band energies (8 atoms, 54 k-points, bands at 100 k-points): 32 s on 4 vCPUs (Intel Xeon).", "r²SCAN single point with band energies, 4 runs (8 atoms, 54 k-points): from 7 s (bands at 299 k-points) to 20 s (bands at 320 k-points) on 16 vCPUs, summing to 51 s.", "BoltzTraP2, band interpolation and Boltzmann transport (8 atoms, 3 bands, 620 irreducible k-points): 6 s on 4 vCPUs (Intel Xeon).", "Together these used 16 vCPU-minutes."]}}